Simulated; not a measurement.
{"formula": "Rb2ZrF6", "space_group": "Cmcm", "property": "Bader charges", "method": {"name": "r²SCAN, with Bader's analysis of the density", "program": "our DFT code", "known_error": "In our tests on over 100 crystals, our DFT code's and VASP's mean charges of an element differed by 0.01 e in the median, and by about 0.3 e at most, in perchlorates, where our DFT code's match a calculation with all the electrons."}, "notes": ["A Bader charge is not an oxidation state: in a salt it's usually smaller, and in an alloy it also counts how the atoms share the space.", "Our own script averages the atoms' charges, and gives any maximum of the density on a bond between two like atoms of a non-metal or metalloid to those atoms.", "The remaining notes are on the crystal's structure and ground state.", "The gap of a halide in r²SCAN is typically 25 to 35% too narrow, by our tests."], "values": {"mean_charges_e": {"Rb": 0.91, "Zr": 2.88, "F": -0.79}, "mean_basin_volumes_Å3": {"Rb": 23.6, "Zr": 9.4, "F": 14.3}}, "structure": {"cell": {"a": 6.787, "b": 11.958, "c": 7.006}, "sites": [["Rb", "8f", 0, 0.1556, 0.0007], ["Zr", "4c", 0, 0.451, 0.25], ["F", "8f", 0, 0.4042, 0.5452], ["F", "8g", 0.1833, 0.3097, 0.25], ["F", "8g", 0.2164, 0.0092, 0.25]], "relaxed_in": "r²SCAN", "starting_structure": "a guess, made by putting other elements into another crystal's structure, and relaxing or resizing it with learned potentials"}, "ground_state": {"method": "r²SCAN", "program": "our DFT code", "energy_above_hull_meV_per_atom": 0, "magnetic_order": "none"}, "run_times": {"this_property": ["Our DFT code, r²SCAN single point with Bader charges (18 atoms, 144 k-points): 49 s on 4 vCPUs (Intel Xeon)."]}}